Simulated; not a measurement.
{"property": "nucleation of a metal on a surface: a small cluster, flat against heaped", "metal": "Ir", "atoms": 3, "substrate": "α-cristobalite SiO₂(101) with 4.9 F per nm²", "series": ["Ir clusters on α-cristobalite SiO₂(101) with 4.9 F per nm², by the number of atoms", "Clusters of 3 atoms on α-cristobalite SiO₂(101) with 4.9 F per nm², by the metal", "Clusters of 3 Ir atoms, by the substrate"], "slab": "The slab was cut from the bulk crystal, with two sheets of tetrahedra. Its lowest layers are held at the bulk's places, and their cut bonds are capped with H. Its top was annealed with the learned potential PET-MAD-S 1.6, and r²SCAN+rVV10 then chose among several forms. Its cell has 104 atoms.", "method": "Plane-wave PAW DFT, with a dipole correction, a 2×2 k-mesh and 0.03 eV of Gaussian smearing, from which the energies are extrapolated to none. r²SCAN+rVV10 (cutoff 570 eV) chose the structures. PBEsol (510 eV) and rev-vdW-DF2 (510 eV) relaxed those again wherever they give a value, with no wider search. All are on r²SCAN+rVV10's lattice. In the DFT code each final energy had a search for lower electronic states with collinear spins, which doesn't try every magnetic order. There is no spin–orbit, zero-point or thermal term, and no vibrations were calculated. The free atom is in each method's lowest state, which needn't be the real atom's.", "search": "The learned potentials PET-MAD-S v1.6.0 and PET-OMat-S v1.0.0 (with D3) and a third one relaxed 434 random, grown and altered starts, some of them as deep as the lone adatom, and any that split or came within 4.3 Å of its periodic image was dropped. r²SCAN+rVV10 at 450 eV on a 1×1 k-mesh shifted off Γ began to relax 39 of their low structures, and went on with 11, of which 4 had the full settings. A potential also chose some of the relaxations' steps, but every structure here ends on DFT's own forces (at most 0.06 eV/Å, or 0.08 in the other relaxed methods).", "definitions": "A cluster is heaped if an atom sits on top of others, or stands over 1.2 Å above one and clearly further from the slab, so an upright one counts. Any other is called flat, and can be tilted, puckered or even three-dimensional. Either may be a saddle. One under which a bond of the slab has parted counts apart, as reacted. Reactions, alloying and defects weren't searched for. But for their difference, the energies are of the lower of flat and heaped, and a positive binding is a gain.", "known_errors": "This method missed our own marks against measurements. In r²SCAN+rVV10, dimers' binding on metals had a median error of 47% (0.09 eV; always guessing the measured median gives 34%), too strong in 6 of 14, with the right sign in 10 of 11 changes over 0.1 eV. Lone atoms' binding, nearly all on metals, had a median error of 26% (0.53 eV; always guessing the measured median gives 15%), too strong in 21 of 26, with the right sign in 48 of 62 changes over 0.1 eV. Whether the flat cluster of six is the lower gave the observed wetting in 50 of 59 pairs, and wrongly said 'wets' in 9 and 'does not wet' in 0, while guessing that metals alone are wetted gets 50. No nitride, silica or passivated face was among these. A search of twice the effort from another seed, on 25 random pairs of this sort, ended over 0.1 eV lower for 8 of 129 structures and as much higher for 1 (by at most 1.2 eV, or 11% of that one's binding against free atoms). It found 6 forms that the first hadn't, and missed 3. With a denser mesh (and a metal one layer thicker) or a wider sheet, the binding per atom of 12 clusters of four against free atoms moved by at most 0.09 eV (2%). Heaped less flat moved by at most 0.11 eV (10% of its mean size), but for one case whose new search missed the lowest heap, by 2.0 eV.", "doubts": ["Some of these results are doubtful; see the notes after them."], "energies_eV": {"heaped less flat, for the whole cluster (positive if flat is lower)": {"r²SCAN+rVV10": -1.09, "rev-vdW-DF2": -0.47}, "binding per atom, against lone adatoms": {"r²SCAN+rVV10": 2.29}, "binding of the last atom, against a lone adatom": {"r²SCAN+rVV10": 3.53}, "energy per atom over the bulk metal": {"r²SCAN+rVV10": 4.42, "rev-vdW-DF2": 4.32}, "binding per atom, against free atoms": {"r²SCAN+rVV10": 3.16, "rev-vdW-DF2": 3.39}}, "agreement_on_the_sign": {"heaped less flat, for the whole cluster (positive if flat is lower)": "all 2 methods agree"}, "changes_of_form": ["In PBEsol the heaped cluster reacted with the surface."], "reacted_over_the_lowest_intact_in_r²SCAN+rVV10_eV": -0.88, "structures_in_r²SCAN+rVV10": {"surface_cell_ang": [[12.86, 0.0], [-2.05, 12.69]], "flat": {"shape": "a line", "raised_atoms": 0, "distances_between_neighbours_ang": [2.2, 2.22], "each_atom's_nearest_in_the_slab_ang": ["F 2.80", "F 3.22", "F 3.04"], "heights_over_the_clean_slab's_highest_atom_but_H_ang": [1.11, 1.5, 1.37], "largest_move_of_a_slab_atom_but_H_ang": 0.15, "bader_charge_e": 0.09, "atoms'_Hirshfeld_moments_muB": [-1.0, 0.4, 1.6], "moment_of_the_cell_muB": 1.0, "highest_filled_and_lowest_empty_level_on_the_mesh_from_the_vacuum_eV": [-5.54, -4.64], "binding_within_the_cluster_lifted_off_and_frozen_eV": 7.69, "binding_of_that_frozen_cluster_to_the_slab_eV": 0.69, "distance_to_its_periodic_image_ang": 8.6, "atoms_from_its_middle_ang": ["Ir -2.10 -0.23 -0.22", "Ir -0.02 0.38 0.17", "Ir 2.12 -0.15 0.05"], "nearest_slab_atoms_ang": ["F -4.67 0.02 -1.32", "F 4.52 -0.56 -1.78", "F 0.83 2.74 -1.85", "O -3.25 1.58 -2.74", "O -2.15 -1.78 -3.17"]}, "heaped": {"shape": "planar", "raised_atoms": 1, "distances_between_neighbours_ang": [2.35, 2.37, 2.38], "each_atom's_nearest_in_the_slab_ang": ["O 2.14, Si 2.32", "O 2.30", "F 3.81"], "heights_over_the_clean_slab's_highest_atom_but_H_ang": [0.13, 0.41, 2.24], "largest_move_of_a_slab_atom_but_H_ang": 1.14, "bader_charge_e": 0.04, "atoms'_Hirshfeld_moments_muB": [0.5, 1.1, 1.3], "moment_of_the_cell_muB": 3.0, "highest_filled_and_lowest_empty_level_on_the_mesh_from_the_vacuum_eV": [-5.08, -4.38], "binding_within_the_cluster_lifted_off_and_frozen_eV": 8.09, "binding_of_that_frozen_cluster_to_the_slab_eV": 1.38, "distance_to_its_periodic_image_ang": 10.5, "atoms_from_its_middle_ang": ["Ir 1.08 -0.31 -0.80", "Ir -1.26 0.01 -0.52", "Ir 0.18 0.29 1.32"], "nearest_slab_atoms_ang": ["O 1.91 -0.45 -2.77", "O -2.63 0.28 -2.34", "Si 0.99 1.16 -2.59", "F 0.54 2.50 -1.78", "O 0.99 -2.91 -2.40", "Si 1.83 -1.95 -3.38", "F -4.31 -0.90 -0.87", "Si -1.82 1.25 -3.42", "O -0.30 0.79 -3.56"]}, "reacted": {"shape": "planar", "distances_between_neighbours_ang": [2.33, 2.36, 2.45], "each_atom's_nearest_in_the_slab_ang": ["F 1.90", "O 2.28", "Si 3.67"], "heights_over_the_clean_slab's_highest_atom_but_H_ang": [0.33, 0.15, 1.5], "slab_bonds_parted": {"F–Si": 1}, "largest_move_of_a_slab_atom_but_H_ang": 1.89, "bader_charge_e": 0.01, "atoms'_Hirshfeld_moments_muB": [0.5, 1.2, 1.3], "moment_of_the_cell_muB": 3.0, "highest_filled_and_lowest_empty_level_on_the_mesh_from_the_vacuum_eV": [-5.42, -4.58], "distance_to_its_periodic_image_ang": 10.9, "atoms_from_its_middle_ang": ["Ir 0.67 1.19 -0.33", "Ir -1.25 -0.33 -0.51", "Ir 0.58 -0.86 0.84"], "nearest_slab_atoms_ang": ["F 1.67 2.80 -0.43", "Si 0.87 0.61 -2.51", "O -2.84 0.10 -2.08", "O -0.51 0.37 -3.40", "Si -1.97 0.97 -3.20", "O 1.64 1.78 -3.36", "O 1.79 -0.71 -2.71", "F -4.46 -1.19 -0.63"]}}, "lone_adatom": {"binding_against_the_free_atom_eV": {"r²SCAN+rVV10": 0.87, "PBEsol": 1.5}, "in_r²SCAN+rVV10": {"each_atom's_nearest_in_the_slab_ang": ["O 2.02, F 2.18"], "heights_over_the_clean_slab's_highest_atom_but_H_ang": [-0.81], "largest_move_of_a_slab_atom_but_H_ang": 0.78, "bader_charge_e": 0.0, "atoms'_Hirshfeld_moments_muB": [1.0], "moment_of_the_cell_muB": 1.0, "highest_filled_and_lowest_empty_level_on_the_mesh_from_the_vacuum_eV": [-6.22, -4.78]}}, "free_atom's_unpaired_electrons": {"r²SCAN+rVV10": 3.0, "PBEsol": 3.0, "rev-vdW-DF2": 3.0, "HSE06+D3(BJ)": 3.0}, "bulk_metal_cohesive_energy_eV": {"r²SCAN+rVV10": 7.58, "PBEsol": 8.38, "rev-vdW-DF2": 7.71}, "clean_slab_in_r²SCAN+rVV10": {"band_edges_from_the_vacuum_on_a_2x2_mesh_through_Gamma_eV": [-9.39, -2.32]}, "other_runs": "Those of the lone adatom, the clean slab and the other references are in this pair's record of two atoms, and each smaller cluster's in its own.", "notes_on_the_results": {"doubts": ["The lone adatom lies 0.8 Å below the slab's highest atom but H, and so in the surface or a hollow of it.", "With 1, 2 and 3 Ir a reacted structure lies lower in r²SCAN+rVV10, so the intact ones that the energies use are only metastable."]}, "run_times": ["relaxations with a learned potential, and not DFT, 4 runs (107 atoms): 1 to 21 s each on one shared H100.", "search for a cluster's structures on the learned potential PET-MAD-S v1.6.0 (107 atoms): 953 s on 8 vCPUs (AMD EPYC).", "search for a cluster's structures on the learned potential PET-OMat-S v1.0.0 (107 atoms): 906 s on 8 vCPUs (AMD EPYC).", "r²SCAN+rVV10 points of a first look at a cluster, in the DFT code, 11 runs (107 atoms): 272 to 1,654 s each on 8 vCPUs (AMD EPYC, Intel Xeon).", "r²SCAN+rVV10 points of a first look at a cluster (first steps chosen on PET-MAD-S v1.6.0, corrected to them), in the DFT code, 9 runs (107 atoms): 159 to 549 s each on 8 vCPUs (AMD EPYC, Intel Xeon).", "r²SCAN+rVV10 points of a first look at a cluster (first steps chosen on PET-OMat-S v1.0.0, corrected to them), in the DFT code, 5 runs (107 atoms): 231 to 779 s each on 8 vCPUs (AMD EPYC, Intel Xeon).", "r²SCAN+rVV10 points that relax a cluster, in the DFT code, 6 runs (107 atoms): 200 to 2,623 s each on 8 vCPUs (Intel Xeon).", "r²SCAN+rVV10 points that relax a cluster (first steps chosen on PET-OMat-S v1.0.0, corrected to them), in the DFT code (107 atoms): 1,094 s on 8 vCPUs (Intel Xeon).", "r²SCAN+rVV10 points that relax a cluster, with the search for lower states, in the DFT code, 4 runs (107 atoms): 439 to 1,891 s each on 16 vCPUs (AMD EPYC, Intel Xeon).", "search for a cluster's structures at the lone adatom's depth, on the learned potential PET-MAD-S v1.6.0, 3 runs (107 atoms): 130 to 284 s each on 16 vCPUs (AMD EPYC, Intel Xeon).", "search for a cluster's structures at the lone adatom's depth, on the learned potential PET-OMat-S v1.0.0, 3 runs (107 atoms): 115 to 262 s each on 16 vCPUs (AMD EPYC).", "r²SCAN+rVV10 points of a first look at a cluster (first steps chosen on PET-MAD-S v1.6.0, corrected to them), in the DFT code, 8 runs (107 atoms): 25 to 72 s each on one H100.", "r²SCAN+rVV10 points of a first look at a cluster (first steps chosen on PET-OMat-S v1.0.0, corrected to them), in the DFT code, 5 runs (107 atoms): 25 to 37 s each on one H100.", "r²SCAN+rVV10 points that relax a cluster (first steps chosen on PET-MAD-S v1.6.0, corrected to them), in the DFT code, 3 runs (107 atoms): 42 to 104 s each on one H100.", "r²SCAN+rVV10 points that relax a cluster (first steps chosen on PET-OMat-S v1.0.0, corrected to them), in the DFT code (107 atoms): 38 s on one H100.", "PBEsol points that relax a cluster, with the search for lower states, in the DFT code, 3 runs (107 atoms): 139 to 1,376 s each on 16 vCPUs (AMD EPYC, Intel Xeon).", "rev-vdW-DF2 points that relax a cluster, with the search for lower states, in the DFT code, 2 runs (107 atoms): 758 to 867 s each on 16 vCPUs (AMD EPYC, Intel Xeon).", "r²SCAN+rVV10 single points of a cluster lifted off its slab, with the search for lower states, in the DFT code, 2 runs (3 atoms): 298 to 380 s each on 8 vCPUs (Intel Xeon)."]}